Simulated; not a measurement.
{"series": "Defects on a site of O in crystalline InGaZnO4 with Ga and Zn ordered, at the charge -1", "what_changes": "the guest", "about": "These values are gathered from the members' own records, and the series may have further members that aren't given here. A pair of members is compared in the methods that have both. The methods disagree on it if two put it in opposite orders, each by more than any stated margin, and it's otherwise too close to tell if one is within that margin. Signs are counted likewise. A percentage is null where the mean size is within the margin. Agreement between methods doesn't show that they're right.", "quantities": [{"quantity": "the relaxation volume with the Fermi level tied to the valence band's edge, in Å³", "methods_and_checks": ["Plane-wave PAW DFT, from supercells' stresses, with each method on its own lattice. Against measurements, and as a share of their mean size, HSE06 missed the volumes of 12 dopants in Si, Ge, GaAs and diamond by 20% on average, the pressure shifts of 16 levels in Si, Ge, GaAs and InP by 19%, and the traceless dipoles of 6 defects in Si and diamond by 26%, with every clear sign right. Most of those levels' shifts are largely the band's own. No other host was checked, and so no oxide or nitride."], "members": [{"member": "N on a site of O", "HSE06": 1.3, "DD-r²SCAN": 1.2, "r²SCAN": 0.7}, {"member": "P on a site of O", "HSE06": 17.1, "DD-r²SCAN": 16.8, "r²SCAN": 16.3}], "agreement": {"margin": 0.7, "all methods": {"on_each_member's_sign": {"agree": 1, "disagree": 0, "too_close_to_tell": 1}, "on_each_pair's_order": {"agree": 1, "disagree": 0}}, "DD-r²SCAN against HSE06": {"on_each_member's_sign": {"agree": 2, "disagree": 0}, "on_each_pair's_order": {"agree": 1, "disagree": 0}, "mean_difference": -0.2, "mean_absolute_difference_as_percent_of_the_mean_size": 2.2, "mean_absolute_difference_in_changes_between_members_as_percent_of_their_mean_size": 1.3}, "r²SCAN against HSE06": {"on_each_member's_sign": {"agree": 1, "disagree": 0, "too_close_to_tell": 1}, "on_each_pair's_order": {"agree": 1, "disagree": 0}, "mean_difference": -0.7, "mean_absolute_difference_as_percent_of_the_mean_size": 7.6, "mean_absolute_difference_in_changes_between_members_as_percent_of_their_mean_size": 1.3}}}]}